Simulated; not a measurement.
{"material": "Pm-3m LaSn₃(111) on P-3m1 Ag₂BaS₂(0001)", "family": "metals on semiconductors and insulators", "design": {"substrate": "Ag2BaS2", "film": "LaSn3", "fit": 1}, "method": "One abrupt interface between two stoichiometric slabs in vacuum, at 0 K, with the film strained to the substrate. Indices are on the axes of each space group's standard setting. Each crystal was relaxed beforehand in r²SCAN+rVV10 in VASP. The learned potential PET-MAD ranked its faces and endings, and with D3 chose the arrangement, and but for magnetic metals and some other magnets set the film's thinning and inner displacements and each slab's far face, which DFT holds as they are. r²SCAN+rVV10 in our DFT code (PAW, 480 eV, dipole correction) relaxed up to 6 Å on each side of the interface, and the same atoms of each slab alone, for up to three pairs of endings. The values are those of the pair with the highest work of separation less the cost of its two cuts, which is the potential's less what the bare slabs gain in DFT. Band edges are those of the unstrained bulk crystals in HSE06, plus any spin–orbit shift from r²SCAN in VASP, lined up by the atoms' potentials in each slab's middle, and followed to the interface along any field there.", "check_against_measurements": {"summary": "The barriers were compared with published measurements on 249 pairs, whatever face was measured and with a pair's two barriers related by its measured gap, and were 0.45 eV off for electrons and 0.53 for holes (root mean square), with the largest misses on wide gaps. Their differences between two substrates under one metal beat predicting none, though for electrons only narrowly without the gaps of over 5 eV, but those between two metals on one substrate didn't: they were 0.44 eV off against 0.38, though 70% of those measured at 0.2 eV or more had the right sign. The works were compared with those of 62 pairs, mostly from liquid drops on ceramics or glass and then raised by 28% (the median by which the solid metals' calculated surface energies exceed their liquids' measured surface tensions), and were 0.76 J/m² too high on average, most of all on nitrides, SiC and diamond, and their differences were worse than predicting none (1.04 against 0.54 J/m²). The dipole is unchecked. Where two metals' barriers were calculated to differ by 0.65 eV or more, the measured difference was typically a third of that, so a ranking of metals is the calculation's, and may not hold in real contacts. The 25 electron barriers that were calculated at 0.6 eV or less, with 1.5 eV or more for holes, were 0.5 eV too low on average. About a fifth of the library was added after this comparison: most of its magnets, ordered alloys and semimetals, every crystal of over 24 atoms, and those with Pr, Nd or a noble gas. Eleven electron barriers with those metals, seven of them Cr's, were then 0.77 eV off, or 0.43 without Cr on BN, which was 2.2 eV too low. Three more were stopped unfinished.", "properties": {"electron barrier": {"bar": "missed, with an error in a change of substrate of 0.63 eV, against a bar of 0.40 and 1.31 for predicting no change", "least_change_taken_as_resolved": "0.65 eV"}, "hole barrier": {"bar": "missed, with an error in a change of substrate of 0.80 eV, against a bar of 0.40 and 1.71 for predicting no change", "least_change_taken_as_resolved": "0.8 eV"}}, "failed": {"a barrier's change between two metals on one substrate": "an error of 0.44 eV, against a bar of 0.40 and 0.38 for predicting no change", "work of separation": "an error in a change of 1.04 J/m², against a bar of 0.45 and 0.54 for predicting no change"}}, "known_limit": "Against measurements of liquid metals on crystals with a gap, this method's works of separation did worse than predicting no change. They are those of ideal, clean faces, and can be many times the measured ones, above all on diamond, SiC and nitrides.", "warnings": ["Nothing tests how far the two crystals would react in time, or whether this interface could be grown. Other faces, endings or oxygen contents can give very different values."], "substrate": {"formula": "Ag2BaS2", "space_group": "P-3m1", "lattice_lengths_A": [4.353, 4.353, 7.203], "face": "(0001)", "cells_in_the_ending": 1, "outer_planes_before_relaxing": "Ag, S at 0.9 Å, Ba at 2.7 Å", "on_the_relaxed_bare_face": "each element's outermost atom lies at a depth of 0.0 Å for Ag, 0.5 Å for S and 2.4 Å for Ba", "hse06_gap_eV": 1.99, "r2scan_rvv10_gap_without_spin_orbit_coupling_eV": 1.36, "spin_orbit_coupling_included": true, "bare_ionisation_energy_eV": 5.6, "bare_electron_affinity_eV": 3.61}, "film": {"formula": "LaSn3", "space_group": "Pm-3m", "lattice_lengths_A": [4.781, 4.781, 4.781], "face": "(111)", "cells_in_the_ending": 1, "outer_planes_before_relaxing": "LaSn₃, LaSn₃ at 2.8 Å", "on_the_relaxed_bare_face": "each element's outermost atom lies at a depth of 0.0 Å for Sn and 0.2 Å for La", "note": "The lattice lengths are the unstrained crystal's, and the bare levels the strained film's.", "bare_work_function_eV": 3.75}, "fit": "3 cells of LaSn₃(111) on 7 of Ag₂BaS₂(0001), with [1-21] along [5-4-10], in 114.8 Å² and 200 atoms; the film is strained by −1.7% and −1.7% in the plane and +1.5% along its normal", "values": {"electron_barrier_eV": 0.47, "hole_barrier_eV": 1.52, "work_of_separation_J_per_m2": 0.98, "shortest_distance_across_A": 2.77, "interface_dipole_eV": -0.33}, "standard_errors": {}, "definitions": {"electron_barrier_eV": "The substrate's conduction edge less the Fermi level.", "hole_barrier_eV": "The Fermi level less the substrate's valence edge.", "work_of_separation_J_per_m2": "The energy to part the interface into two relaxed slabs, with the film still strained.", "shortest_distance_across_A": "The shortest distance between an atom of the substrate and one of the film.", "interface_dipole_eV": "How far joining raises the film's levels against the substrate's, from where a common vacuum level puts them."}, "search": ["the learned potential PET-MAD, with D3's dispersion, relaxed 32 placings, and has a work of separation of 1.02 J/m² for this one", "Ag₂BaS₂ ends, before relaxing and in one cell of its face, in Ag, S at 0.9 Å, Ba at 2.7 Å", "LaSn₃ ends, before relaxing and in one cell of its face, in LaSn₃, LaSn₃ at 2.8 Å"], "other_endings": [], "bonding": "shortest distance across 2.77 Å (Sn–Ag, the film's atom first); contacts within 1.17 times their covalent radii and 0.7 Å of both atoms' shortest: Sn–Ag 10.4 per nm² at 2.77–3.05 Å, La–S 0.9 per nm² at 2.95 Å, La–Ag 6.1 per nm² at 3.23–3.43 Å", "structure": {"cell_A": [[-2.176, 11.308, 0.0], [-8.705, -7.539, 0.0], [0.0, 0.0, 53.76]], "symbols": "Ag S Ba S Ag Ag S Ba S Ag Ag S Ba S Ag Ag S Ba S Ag Ag S Ba S Ag Ag S Ba S Ag Ag S Ba S Ag Ag S Ba S Ag Ag S Ba S Ag Ag S Ba S Ag Ag S Ba S Ag Ag S Ba S Ag Ag S Ba S Ag Ag S Ba S Ag Ag S Ba S Ag Ag S Ba S Ag Ag S Ba S Ag Ag S Ba S Ag Ag S Ba S Ag Ag S Ba S Ag Ag S Ba S Ag Ag S Ba S Ag Ag S Ba S Ag Ag S Ba S Ag Ag S Ba S Ag Ag S Ba S Ag Ag S Ba S Ag Ag S Ba S Ag La Sn Sn Sn La Sn Sn Sn La Sn Sn Sn La Sn Sn Sn La Sn Sn Sn La Sn Sn Sn La Sn Sn Sn La Sn Sn Sn La Sn Sn Sn La Sn Sn Sn La Sn Sn Sn La Sn Sn Sn La Sn Sn Sn La Sn Sn Sn La Sn Sn Sn", "substrate_atoms": 140, "positions_from_the_learned_potential_A": [[-4.35, -2.51, 6.72], [-6.53, -1.26, 7.19], [-6.53, -3.77, 9.12], [-4.35, -2.51, 10.96], [-6.53, -1.26, 11.85], [-4.35, -2.51, 13.63], [-6.53, -1.26, 14.49], [-6.53, -3.77, 16.34], [-4.35, -2.51, 18.18], [-6.53, -1.26, 19.05], [-4.35, -2.51, 20.83], [-6.53, -1.26, 21.7], [-6.53, -3.77, 23.54], [-4.35, -2.51, 25.38], [-6.53, -1.26, 26.25], [-4.35, -2.51, 28.03], [-6.53, -1.3, 28.91], [-6.55, -3.79, 30.8], [-4.33, -2.46, 32.57], [-6.51, -1.34, 33.6], [-6.53, 1.26, 6.72], [-8.7, 2.51, 7.19], [-8.7, 0.0, 9.12], [-6.53, 1.26, 10.96], [-8.71, 2.51, 11.85], [-6.53, 1.26, 13.63], [-8.71, 2.51, 14.49], [-8.71, 0.0, 16.34], [-6.53, 1.26, 18.18], [-8.71, 2.51, 19.05], [-6.53, 1.26, 20.83], [-8.71, 2.51, 21.7], [-8.71, 0.0, 23.54], [-6.53, 1.26, 25.38], [-8.71, 2.51, 26.25], [-6.53, 1.26, 28.03], [-8.7, 2.53, 28.93], [-8.68, 0.0, 30.71], [-6.5, 1.21, 32.57], [-8.58, 2.41, 33.64], [-2.17, 1.26, 6.72], [-4.35, 2.51, 7.19], [-4.35, 0.0, 9.12], [-2.17, 1.26, 10.96], [-4.35, 2.51, 11.85], [-2.18, 1.26, 13.63], [-4.35, 2.51, 14.49], [-4.35, 0.0, 16.34], [-2.18, 1.26, 18.18], [-4.35, 2.51, 19.05], [-2.18, 1.26, 20.83], [-4.35, 2.51, 21.7], [-4.35, 0.0, 23.54], [-2.18, 1.26, 25.38], [-4.35, 2.51, 26.25], [-2.18, 1.26, 28.03], [-4.39, 2.53, 28.91], [-4.36, 0.0, 30.71], [-2.24, 1.26, 32.56], [-4.45, 2.53, 33.59], [-4.35, 5.02, 6.72], [-6.53, 6.28, 7.19], [-6.53, 3.77, 9.12], [-4.35, 5.02, 10.96], [-6.53, 6.28, 11.85], [-4.35, 5.03, 13.63], [-6.53, 6.28, 14.49], [-6.53, 3.77, 16.34], [-4.35, 5.03, 18.18], [-6.53, 6.28, 19.05], [-4.35, 5.03, 20.83], [-6.53, 6.28, 21.7], [-6.53, 3.77, 23.54], [-4.35, 5.03, 25.38], [-6.53, 6.28, 26.25], [-4.35, 5.03, 28.03], [-6.55, 6.28, 28.93], [-6.54, 3.79, 30.81], [-4.36, 5.06, 32.61], [-6.5, 6.46, 33.64], [-8.7, 5.02, 6.72], [-8.7, -5.03, 7.19], [-10.88, 3.77, 9.12], [-8.7, 5.02, 10.96], [-8.71, -5.03, 11.85], [-8.71, 5.03, 13.63], [-8.71, -5.03, 14.49], [0.0, 0.0, 16.34], [-8.71, 5.03, 18.18], [-8.71, -5.03, 19.05], [-8.71, 5.03, 20.83], [-8.71, -5.03, 21.7], [0.0, 0.0, 23.54], [-8.71, 5.03, 25.38], [-8.71, -5.03, 26.25], [-8.71, 5.03, 28.03], [-8.7, -5.04, 28.93], [-10.86, 3.77, 30.8], [-8.71, 5.03, 32.85], [-8.88, -5.08, 33.64], [-8.7, -2.51, 6.72], [-2.17, 6.28, 7.19], [-2.17, 3.77, 9.12], [-8.7, -2.51, 10.96], [-2.18, 6.28, 11.85], [-8.71, -2.51, 13.63], [-2.18, 6.28, 14.49], [-2.18, 3.77, 16.34], [-8.71, -2.51, 18.18], [-2.18, 6.28, 19.05], [-8.71, -2.51, 20.83], [-2.18, 6.28, 21.7], [-2.18, 3.77, 23.54], [-8.71, -2.51, 25.38], [-2.18, 6.28, 26.25], [-8.71, -2.51, 28.03], [-2.18, 6.28, 28.92], [-2.2, 3.75, 30.71], [-8.73, -2.53, 32.59], [-2.17, 6.29, 33.1], [-2.17, 8.79, 6.72], [-2.17, -1.26, 7.19], [-4.35, 7.54, 9.12], [-2.17, 8.79, 10.96], [-2.18, -1.26, 11.85], [-2.18, 8.8, 13.63], [-2.18, -1.26, 14.49], [-4.35, 7.54, 16.34], [-2.18, 8.8, 18.18], [-2.18, -1.26, 19.05], [-2.18, 8.8, 20.83], [-2.18, -1.26, 21.7], [-4.35, 7.54, 23.54], [-2.18, 8.8, 25.38], [-2.18, -1.26, 26.25], [-2.18, 8.8, 28.03], [-2.15, -1.23, 28.91], [-4.37, 7.57, 30.72], [-2.15, 8.79, 32.6], [-2.13, -1.18, 33.59], [-8.0, 1.26, 46.84], [-3.73, 4.96, 47.04], [-4.75, 2.0, 47.03], [-6.79, 4.36, 47.04], [-8.72, 5.03, 44.15], [-6.5, 2.56, 44.27], [-5.44, 5.59, 44.27], [-9.88, 1.91, 44.27], [-5.1, 3.77, 41.48], [-9.45, -0.0, 41.48], [-8.36, 3.14, 41.48], [-6.19, 0.63, 41.48], [-7.99, 1.28, 38.79], [-3.65, 5.02, 38.82], [-4.72, 1.91, 38.62], [-6.9, 4.39, 38.63], [-8.72, 5.02, 35.83], [-6.54, 2.54, 35.85], [-5.41, 5.5, 36.03], [-9.96, 1.91, 36.03], [-1.47, 2.52, 46.84], [-5.91, -1.33, 47.04], [-6.93, -4.28, 47.03], [-8.96, -1.92, 47.04], [-2.19, 6.29, 44.15], [-8.67, -3.72, 44.27], [-7.62, -0.69, 44.27], [-3.35, 3.17, 44.27], [-7.28, -2.51, 41.48], [-2.92, 1.26, 41.48], [-1.84, 4.4, 41.48], [-8.36, -5.65, 41.48], [-1.47, 2.47, 38.79], [-5.86, -1.26, 38.62], [-6.93, -4.39, 38.63], [-9.09, -1.89, 38.83], [-2.21, 6.28, 36.24], [-8.63, -3.66, 36.04], [-7.68, -0.64, 36.02], [-3.26, 3.17, 36.01], [-5.82, 7.54, 46.84], [-10.26, 3.7, 47.04], [-2.57, 8.28, 47.03], [-2.44, -0.67, 47.04], [-4.37, 0.01, 44.15], [-4.32, 8.84, 44.27], [-1.09, 0.56, 44.27], [-5.53, -3.11, 44.27], [-2.92, 10.05, 41.48], [-7.28, 6.28, 41.48], [-4.01, -1.88, 41.48], [-4.01, 6.91, 41.48], [-5.87, 7.54, 38.79], [-10.17, 3.76, 38.63], [-2.57, 8.18, 38.81], [-2.54, -0.67, 38.61], [-4.38, -0.0, 35.92], [-4.36, 8.75, 36.0], [-1.09, 0.58, 35.85], [-5.5, -3.15, 35.85]], "relaxed_positions_A": [[-4.35, -2.51, 6.72], [-6.53, -1.26, 7.19], [-6.53, -3.77, 9.12], [-4.35, -2.51, 10.96], [-6.53, -1.26, 11.85], [-4.35, -2.51, 13.63], [-6.53, -1.26, 14.49], [-6.53, -3.77, 16.34], [-4.35, -2.51, 18.18], [-6.53, -1.26, 19.05], [-4.35, -2.51, 20.83], [-6.53, -1.26, 21.7], [-6.53, -3.77, 23.54], [-4.35, -2.51, 25.38], [-6.53, -1.26, 26.25], [-4.35, -2.51, 28.03], [-6.53, -1.29, 28.89], [-6.54, -3.79, 30.8], [-4.32, -2.45, 32.55], [-6.43, -1.33, 33.58], [-6.53, 1.26, 6.72], [-8.7, 2.51, 7.19], [-8.7, 0.0, 9.12], [-6.53, 1.26, 10.96], [-8.71, 2.51, 11.85], [-6.53, 1.26, 13.63], [-8.71, 2.51, 14.49], [-8.71, 0.0, 16.34], [-6.53, 1.26, 18.18], [-8.71, 2.51, 19.05], [-6.53, 1.26, 20.83], [-8.71, 2.51, 21.7], [-8.71, 0.0, 23.54], [-6.53, 1.26, 25.38], [-8.71, 2.51, 26.25], [-6.53, 1.26, 28.03], [-8.7, 2.52, 28.91], [-8.67, -0.0, 30.71], [-6.5, 1.2, 32.55], [-8.61, 2.34, 33.62], [-2.17, 1.26, 6.72], [-4.35, 2.51, 7.19], [-4.35, 0.0, 9.12], [-2.17, 1.26, 10.96], [-4.35, 2.51, 11.85], [-2.18, 1.26, 13.63], [-4.35, 2.51, 14.49], [-4.35, 0.0, 16.34], [-2.18, 1.26, 18.18], [-4.35, 2.51, 19.05], [-2.18, 1.26, 20.83], [-4.35, 2.51, 21.7], [-4.35, 0.0, 23.54], [-2.18, 1.26, 25.38], [-4.35, 2.51, 26.25], [-2.18, 1.26, 28.03], [-4.38, 2.53, 28.89], [-4.35, -0.0, 30.69], [-2.24, 1.25, 32.56], [-4.47, 2.47, 33.58], [-4.35, 5.02, 6.72], [-6.53, 6.28, 7.19], [-6.53, 3.77, 9.12], [-4.35, 5.02, 10.96], [-6.53, 6.28, 11.85], [-4.35, 5.03, 13.63], [-6.53, 6.28, 14.49], [-6.53, 3.77, 16.34], [-4.35, 5.03, 18.18], [-6.53, 6.28, 19.05], [-4.35, 5.03, 20.83], [-6.53, 6.28, 21.7], [-6.53, 3.77, 23.54], [-4.35, 5.03, 25.38], [-6.53, 6.28, 26.25], [-4.35, 5.03, 28.03], [-6.55, 6.28, 28.91], [-6.54, 3.79, 30.79], [-4.36, 5.04, 32.6], [-6.45, 6.46, 33.62], [-8.7, 5.02, 6.72], [-8.7, -5.03, 7.19], [-10.88, 3.77, 9.12], [-8.7, 5.02, 10.96], [-8.71, -5.03, 11.85], [-8.71, 5.03, 13.63], [-8.71, -5.03, 14.49], [0.0, 0.0, 16.34], [-8.71, 5.03, 18.18], [-8.71, -5.03, 19.05], [-8.71, 5.03, 20.83], [-8.71, -5.03, 21.7], [0.0, 0.0, 23.54], [-8.71, 5.03, 25.38], [-8.71, -5.03, 26.25], [-8.71, 5.03, 28.03], [-8.7, -5.04, 28.91], [-10.86, 3.76, 30.8], [-8.7, 5.02, 32.82], [-8.89, -5.05, 33.62], [-8.7, -2.51, 6.72], [-2.17, 6.28, 7.19], [-2.17, 3.77, 9.12], [-8.7, -2.51, 10.96], [-2.18, 6.28, 11.85], [-8.71, -2.51, 13.63], [-2.18, 6.28, 14.49], [-2.18, 3.77, 16.34], [-8.71, -2.51, 18.18], [-2.18, 6.28, 19.05], [-8.71, -2.51, 20.83], [-2.18, 6.28, 21.7], [-2.18, 3.77, 23.54], [-8.71, -2.51, 25.38], [-2.18, 6.28, 26.25], [-8.71, -2.51, 28.03], [-2.18, 6.28, 28.9], [-2.19, 3.74, 30.71], [-8.72, -2.53, 32.61], [-2.18, 6.28, 33.02], [-2.17, 8.79, 6.72], [-2.17, -1.26, 7.19], [-4.35, 7.54, 9.12], [-2.17, 8.79, 10.96], [-2.18, -1.26, 11.85], [-2.18, 8.8, 13.63], [-2.18, -1.26, 14.49], [-4.35, 7.54, 16.34], [-2.18, 8.8, 18.18], [-2.18, -1.26, 19.05], [-2.18, 8.8, 20.83], [-2.18, -1.26, 21.7], [-4.35, 7.54, 23.54], [-2.18, 8.8, 25.38], [-2.18, -1.26, 26.25], [-2.18, 8.8, 28.03], [-2.15, -1.24, 28.89], [-4.37, 7.56, 30.71], [-2.16, 8.78, 32.6], [-2.15, -1.15, 33.58], [-8.05, 1.28, 46.89], [-3.78, 4.97, 47.09], [-4.8, 2.02, 47.08], [-6.84, 4.38, 47.09], [-8.77, 5.05, 44.2], [-6.55, 2.58, 44.32], [-5.49, 5.61, 44.32], [-9.93, 1.93, 44.32], [-5.15, 3.79, 41.53], [-9.5, 0.02, 41.53], [-8.41, 3.16, 41.53], [-6.24, 0.65, 41.53], [-8.01, 1.27, 38.82], [-3.68, 5.04, 38.85], [-4.75, 1.92, 38.63], [-6.94, 4.42, 38.66], [-8.69, 5.02, 35.77], [-6.52, 2.53, 35.82], [-5.41, 5.52, 36.04], [-9.94, 1.93, 36.05], [-1.52, 2.54, 46.89], [-5.96, -1.31, 47.09], [-6.98, -4.27, 47.08], [-9.01, -1.91, 47.09], [-2.24, 6.31, 44.2], [-8.72, -3.71, 44.32], [-7.67, -0.68, 44.32], [-3.4, 3.19, 44.32], [-7.33, -2.5, 41.53], [-2.97, 1.27, 41.53], [-1.89, 4.42, 41.53], [-8.41, -5.64, 41.53], [-1.5, 2.51, 38.83], [-5.89, -1.28, 38.61], [-6.93, -4.42, 38.67], [-9.12, -1.88, 38.86], [-2.17, 6.28, 36.25], [-8.61, -3.67, 36.05], [-7.65, -0.64, 35.97], [-3.28, 3.19, 35.98], [-5.87, 7.56, 46.89], [-10.31, 3.72, 47.09], [-2.62, 8.3, 47.08], [-2.49, -0.65, 47.09], [-4.42, 0.02, 44.2], [-4.37, 8.86, 44.32], [-1.14, 0.58, 44.32], [-5.58, -3.1, 44.32], [-2.97, 10.07, 41.53], [-7.33, 6.3, 41.53], [-4.06, -1.87, 41.53], [-4.06, 6.93, 41.53], [-5.87, 7.55, 38.83], [-10.18, 3.79, 38.66], [-2.6, 8.17, 38.84], [-2.55, -0.65, 38.63], [-4.34, -0.01, 35.94], [-4.34, 8.75, 35.98], [-1.07, 0.61, 35.82], [-5.49, -3.15, 35.84]], "largest_force_eV_per_A": 0.018}, "run_times": ["structure search with the learned potential PET-MAD and D3 (200 atoms): 301 s on 16 vCPUs (AMD EPYC).", "r²SCAN+rVV10 potentials and edges of a bulk crystal in our DFT code (5 atoms): 6 s on 16 vCPUs (AMD EPYC).", "HSE06 band edges of a bulk crystal in our DFT code (5 atoms): 7 s on 16 vCPUs (AMD EPYC).", "r²SCAN+rVV10 relaxation of a slab in our DFT code, 3 runs (60 to 200 atoms): 75 to 1,066 s each on 16 vCPUs (Intel Xeon).", "r²SCAN+rVV10 single point of a slab in our DFT code, 2 runs (140 to 200 atoms): 79 to 717 s each on 60 vCPUs (AMD EPYC).", "r²SCAN+rVV10 single point of a slab in our DFT code (60 atoms): 131 s on 16 vCPUs (Intel Xeon)."]}